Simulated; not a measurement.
{"reaction": "Cu(acac)2 + Si2H6 → Cu(SiH3)(acac) + SiH3OC(CH3)(CHC(CH3)(O))", "what": "Silylation in the gas: acac on Cu changes places with SiH3 on the Si of Si2H6.", "abbreviations": {"acac": "acetylacetonate, C5H7O2"}, "about": "One reaction of two uncharged molecules in the gas. The first is a precursor for atomic layer or chemical vapour deposition, a fragment of one or the product of its earlier exchanges, and the other a co-reactant, etchant, by-product or radical that it may meet. Such reactions run where doses overlap, and are only analogues of those on a surface. The reaction was listed by rule, so the same pair may react faster in another way, and its molecules may never have been made. Each is taken as a monomer, though some, such as BH3 and many of Al's, dimerise. Formulas show which atoms are joined, and no multiple bonds.", "method": {"program": "PySCF 2.15.1, in Gaussian basis sets with density fitting. Elements beyond Kr have scalar-relativistic core potentials, and lighter ones no relativity.", "search": "The learned potential OrbMol-v2 searched each molecule's shapes, conformers and spins. It sought the path from random guesses with the bonds half made, and by drawing the free molecules together, and followed each saddle down on both sides. Isomers of one complex are taken to interconvert freely.", "structures": "The lowest few forms of each molecule and the lowest path's saddles were relaxed in ωB97X-D3(BJ), in def2-TZVP with def2-SVP on C and H. So were that path's intermediates, and the reactants' complex and the deepest one where the potential binds them by over 34 kJ/mol, in one whole spin. That functional also gave the harmonic vibrations (by finite differences), the dipoles, the Mayer bond orders and the Hirshfeld charges, whose free atoms are spherical, spin-restricted Hartree–Fock ones.", "energies": "Single points on those structures in def2-TZVPD, with no counterpoise correction. ωB97M-V is the main method, and each molecule has the spin that is lowest in it. Open shells are unrestricted, and so is a singlet saddle, pair's complex or molecule with a partly filled d shell, where ωB97X-D3(BJ) finds that lower. Those states were tested for stability only in that functional, from which the others start. The d⁰ molecules of Cr, Ru and Os were tested too, unless a doubt says otherwise, but are taken as open shells only where all four functionals prefer that by 8 kJ/mol or more, since exact exchange favours it. Other singlet molecules are restricted and untested. r²SCAN has no exact exchange, and usually puts barriers too low. Spin–orbit coupling is left out, but for the levels of free O, OH and halogen atoms, which are from separate first-order PBE0 runs in our DFT code.", "thermal_terms": "Ideal gases at 1 bar, of rigid rotors with unscaled harmonic vibrations, each in one conformer. The entropy of modes under about 100 cm⁻¹ is damped by Grimme's formula. All the methods share these terms.", "rates": "Transition-state theory from the free reactants over each saddle, with Eckart's tunnelling. That is in series with their meeting, as hard spheres 5 Å across, and with the products' parting, by detailed balance with such a meeting (or for a single product, with its falling apart at kT/h). They're forward rates, in the limit of high pressure, with any complex in a steady state. An error of 10 kJ/mol changes one eightfold at 300 °C. The shared entropies' error can be tenfold too, and isn't in the spread."}, "known_errors": ["Against measurements on small molecules, ωB97M-V missed three of our five marks. Its reaction enthalpies are off by 7 kJ/mol on average (8%) in 27 cases with no transition metal, which passed, and by 20 (24%) in 14 with one, which missed. Its 16 rates of abstraction are off threefold on average, which passed. Its 12 other rates are off twentyfold, and their changes between like cases by 106%, which missed. The worst are its only two of transition metals: Ti(NMe2)4 with NH3 is ten million times too slow, for no known reason, and Fe(CO)4 with H2, which changes spin, 20,000 times too fast. Its 20 activation energies are off by 7 kJ/mol (42%), which missed. In that order CCSD(T), which lacks that Ti case, is off by 6%, 16%, elevenfold, eightfold and 21%. Four more cases have no calculated rate. Nearly all the rates are of silanes and germanes, and none is of Mo, W, Ru, Rh or Ir, nor of an exchange between centres, a silylation, an addition to an oxo or a transfer of O.", "In 47 random cases with a rate, most of them small, a separate search from other random starts gave one over ten times higher in 1 (2%), by 300,000 times, and over ten times lower in 2.", "DFT refines only the potential's lowest saddle for a stage, unless that fails. "], "molecules": {"Cu(acac)2": {"spin": "doublet", "reacting_bonds": ["Cu–O 1.92 Å, order 0.58; summed over that group's 2 donor atoms, 1.16"], "charges_e": ["Cu +0.65"], "dipole_D": 0.0, "symmetry_number": 4}, "Si2H6": {"spin": "singlet", "reacting_bonds": ["Si–Si 2.33 Å, order 0.95"], "charges_e": ["Si +0.20"], "dipole_D": 0.0, "symmetry_number": 6}, "Cu(SiH3)(acac)": {"spin": "doublet", "reacting_bonds": ["Cu–Si 2.30 Å, order 0.93"], "charges_e": ["Cu +0.48"], "dipole_D": 3.53, "symmetry_number": 1}, "SiH3OC(CH3)(CHC(CH3)(O))": {"spin": "singlet", "reacting_bonds": ["Si–O 1.70 Å, order 0.90; summed over that group's 2 donor atoms, 1.13"], "charges_e": ["Si +0.35"], "dipole_D": 3.84, "symmetry_number": 1}}, "reaction_enthalpy_at_298_K_kJ_mol": {"ωB97M-V": 75.3, "PW6B95-D3(BJ)": 81.6, "PBE0-D3(BJ)": 88.5, "r²SCAN-D4": 88.6, "range": "13.3 kJ/mol, 16% of their mean size", "signs": "agree"}, "of_which_zero_point_kJ_mol": 2.7, "reaction_entropy_at_298_K_J_mol_K": 41.8, "ωB97M-V_reaction_free_energy_at_1_bar_kJ_mol": {"100 °C": 59.9, "200 °C": 56.1, "300 °C": 52.4, "400 °C": 48.8}, "paths": [{"whole_spin": "doublet", "tries": 160, "path": "The lowest found. A lower one may exist.", "stages": [{"imaginary_mode_cm-1": "109i", "enthalpy_over_the_free_reactants_at_298_K_kJ_mol": {"ωB97M-V": 118.8, "PW6B95-D3(BJ)": 112.7, "PBE0-D3(BJ)": 115.5, "r²SCAN-D4": 107.2, "range": "11.6 kJ/mol, 10% of their mean size", "signs": "agree"}, "of_which_zero_point_kJ_mol": 4.4, "entropy_at_298_K_J_mol_K": -160.2, "parting": ["Cu–O 2.06 Å, order 0.40; summed over that group's 2 donor atoms, 0.57", "Si–Si 2.55 Å, order 0.56"], "forming": ["Cu–Si 2.47 Å, order 0.51", "Si–O 1.86 Å, order 0.60"], "other_bonds_between_the_two": ["Cu–Si 2.59 Å, order 0.29"], "charge_on_the_first_reactants_atoms_e": 0.16, "spin_on_them": 0.79, "structure_Å": "Cu 0.00 0.00 0.00; C 1.27 -2.56 3.07; H 1.54 -3.44 2.46; H 2.20 -2.02 3.28; H 0.82 -2.90 4.01; C 0.35 -1.67 2.27; O 0.84 -1.27 1.16; C -0.91 -1.34 2.78; H -1.19 -1.75 3.75; C -1.86 -0.55 2.10; C -3.22 -0.32 2.74; H -3.31 -0.79 3.72; H -3.99 -0.72 2.07; H -3.39 0.76 2.83; O -1.69 0.00 0.98; C -2.29 0.65 -3.69; H -2.45 -0.44 -3.75; H -1.82 1.01 -4.62; H -3.26 1.16 -3.59; C -1.41 0.97 -2.51; O -1.06 0.04 -1.77; C -1.04 2.37 -2.34; H -1.39 3.05 -3.12; C -0.34 2.91 -1.30; C -0.03 4.38 -1.25; H -0.37 4.79 -0.30; H -0.50 4.92 -2.09; H 1.06 4.52 -1.30; O 0.05 2.21 -0.25; Si 2.13 -0.03 -1.26; H 1.38 -0.83 -2.28; H 3.16 -0.89 -0.64; H 2.78 1.07 -2.04; Si 1.76 1.86 0.40; H 2.25 3.20 -0.02; H 3.11 1.20 0.59; H 1.21 1.75 1.78"}], "lowest_complexes_found": [{"what": "the products' complex", "enthalpy_over_the_free_reactants_at_298_K_kJ_mol": {"ωB97M-V": 11.8, "PW6B95-D3(BJ)": 20.4, "PBE0-D3(BJ)": 29.1, "r²SCAN-D4": 25.1, "range": "17.3 kJ/mol, 80% of their mean size", "signs": "agree"}, "entropy_at_298_K_J_mol_K": -140.6, "parting": ["Cu–O 2.06 Å, order 0.30", "Si–Si 4.00 Å, order 0.00"], "forming": ["Cu–Si 2.33 Å, order 0.87", "Si–O 1.70 Å, order 0.91; summed over that group's 2 donor atoms, 1.01"], "charge_on_the_first_reactants_atoms_e": 0.1, "spin_on_them": 0.72}]}], "rates": {"°C": [100, 200, 300, 400], "log10_rate_constant_cm3_per_molecule_and_s": {"ωB97M-V": [-31.5, -27.8, -25.5, -23.8], "PW6B95-D3(BJ)": [-30.6, -27.2, -24.9, -23.3], "PBE0-D3(BJ)": [-31.0, -27.5, -25.2, -23.5], "r²SCAN-D4": [-29.9, -26.6, -24.4, -22.8], "range": [1.6, 1.2, 1.1, 1.0]}, "ωB97M-V_log10_chance_per_collision": [-22.0, -18.4, -16.0, -14.4], "ωB97M-V_limited_at_300_°C_by": "a saddle", "ωB97M-V_tunnelling_factor_at_the_highest_saddle": [1.0, 1.0, 1.0, 1.0]}, "run_times": ["search over shapes, conformers and spins, with the learned potential OrbMol-v2 (29 atoms): 70 s on 16 vCPUs (Intel Xeon).", "ωB97X-D3(BJ) relaxations and vibrations, and single points in four functionals, in PySCF (29 atoms): 5,651 s on 16 vCPUs (AMD EPYC).", "search over shapes, conformers and spins, with the learned potential OrbMol-v2, 3 runs (8 to 19 atoms): 16 to 99 s each on 4 vCPUs (AMD EPYC, Intel Xeon).", "ωB97X-D3(BJ) relaxations and vibrations, and single points in four functionals, in PySCF (8 atoms): 60 s on 4 vCPUs (AMD EPYC).", "ωB97X-D3(BJ) relaxations and vibrations, and single points in four functionals, in PySCF, 2 runs (18 to 19 atoms): 952 to 2,492 s each on 8 vCPUs (AMD EPYC).", "search for a reaction's path, with the learned potential OrbMol-v2, 2 runs (37 atoms): 2,100 to 2,123 s each on 16 vCPUs (AMD EPYC).", "ωB97X-D3(BJ) saddle search and vibrations, and single points in four functionals, in PySCF (37 atoms): 14,607 s on 32 vCPUs (AMD EPYC).", "ωB97X-D3(BJ) relaxation of a complex, its vibrations, and single points in four functionals, in PySCF (37 atoms): 13,457 s on 32 vCPUs (AMD EPYC)."]}